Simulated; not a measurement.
{"series": "Adsorption of the fluorocarbons on Si(100)-(2×1), with one Cl on each dimer atom", "what_changes": "the carbon frame", "about": "These values are gathered from the members' own records, and the series may have further members that aren't given here. A pair of members is compared in the methods that have both. The methods disagree on it if two put it in opposite orders, each by more than any stated margin, and it's otherwise too close to tell if one is within that margin. Signs are counted likewise. A percentage is null where the mean size is within the margin. Agreement between methods doesn't show that they're right.", "quantities": [{"quantity": "adsorption energy, in eV", "methods_and_checks": ["Plane-wave PAW DFT, with one adsorbate in a periodic slab's cell. A learned potential proposed the poses, r²SCAN+rVV10 relaxed the best, and the other functionals took its lowest structure, which they relaxed again on metals and left as it was elsewhere, so another form may be lower in them. Each value is for the lowest structure found in which the adsorbate stays whole, counted from the clean slab and the free adsorbate, and is negative for binding. A member that reacted in every start, or in effect in its lowest structure, is missing. Reactions weren't searched for and no barrier was calculated, so a member with no remark on a lower product may be only metastable too. Members can also differ in their cell, as each one's coverage shows, and unlike surfaces in their slab's thickness and in how fully they're ended."], "members": [{"member": "CF4", "note": "0.8 per nm²; no bond to the surface; its class is unchecked against measurements", "r²SCAN+rVV10": -0.16, "rev-vdW-DF2": -0.11, "RPBE-D3": -0.08, "HSE06-D3": -0.1, "ωB97M-V": -0.14}, {"member": "C4F6", "note": "0.8 per nm²; no bond to the surface; its class is unchecked against measurements", "r²SCAN+rVV10": -0.34, "rev-vdW-DF2": -0.27, "RPBE-D3": -0.23, "HSE06-D3": -0.27, "ωB97M-V": -0.33}, {"member": "C4F8", "note": "0.8 per nm²; no bond to the surface; its class is unchecked against measurements", "r²SCAN+rVV10": -0.25, "rev-vdW-DF2": -0.19, "RPBE-D3": -0.14, "HSE06-D3": -0.19, "ωB97M-V": -0.25}], "agreement": {"margin": 0.05, "all methods": {"on_each_member's_sign": {"agree": 3, "disagree": 0}, "on_each_pair's_order": {"agree": 3, "disagree": 0}}, "rev-vdW-DF2 against r²SCAN+rVV10": {"on_each_member's_sign": {"agree": 3, "disagree": 0}, "on_each_pair's_order": {"agree": 3, "disagree": 0}, "mean_difference": 0.06, "mean_absolute_difference_as_percent_of_the_mean_size": 24.0, "mean_absolute_difference_in_changes_between_members_as_percent_of_their_mean_size": 11.1}, "RPBE-D3 against r²SCAN+rVV10": {"on_each_member's_sign": {"agree": 3, "disagree": 0}, "on_each_pair's_order": {"agree": 3, "disagree": 0}, "mean_difference": 0.1, "mean_absolute_difference_as_percent_of_the_mean_size": 40.0, "mean_absolute_difference_in_changes_between_members_as_percent_of_their_mean_size": 16.7}, "HSE06-D3 against r²SCAN+rVV10": {"on_each_member's_sign": {"agree": 3, "disagree": 0}, "on_each_pair's_order": {"agree": 3, "disagree": 0}, "mean_difference": 0.0633, "mean_absolute_difference_as_percent_of_the_mean_size": 25.3, "mean_absolute_difference_in_changes_between_members_as_percent_of_their_mean_size": 5.6}, "ωB97M-V against r²SCAN+rVV10": {"on_each_member's_sign": {"agree": 3, "disagree": 0}, "on_each_pair's_order": {"agree": 3, "disagree": 0}, "mean_difference": 0.01, "mean_absolute_difference_as_percent_of_the_mean_size": 4.0, "mean_absolute_difference_in_changes_between_members_as_percent_of_their_mean_size": 11.1}}}]}